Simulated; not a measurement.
{"formula": "La6FeGe2S14", "space_group": "P3", "property": "surface energy and band edges", "of": {"face": "(0 1 -1 1)", "terminations": ["half a plane of S, with La (out of LaS) at 0.48 Å, 2 S (out of 3 S) at 1.47 Å and GeS at 1.84 Å beneath it as cut", "La, with S (out of 3 S) at 0.21 Å, GeS at 0.53 Å, S (out of LaS) at 1.18 Å, half a plane of S at 1.51 Å and LaS at 2.38 Å beneath it as cut"]}, "method": {"name": "r²SCAN on a slab", "program": "dft"}, "notes": ["The cut isn't flat, but goes round some atoms.", "The cut breaks 14.4 La–S (2.94 to 3.28 Å) and 0.9 Ge–S (2.22 Å) bonds per nm², for the two new faces together.", "The slab's two sides differ, so its energy and stress are their means, and any pair of numbers is in the order of the terminations.", "The slab is bare and stoichiometric. A learned potential (PET-OMat) chose its cut.", "The remaining notes are on the crystal's structure and ground state.", "r²SCAN can choose the wrong magnetic order, or give one to a crystal that really has none."], "caution": "Some of these results are doubtful; see the notes after them.", "structure": {"cell": {"a": 10.355, "c": 5.854}, "sites": [["La", "3d", 0.1264, 0.3551, 0], ["La", "3d", 0.356, 0.2306, 0.4972], ["Fe", "1a", 0, 0, 0.7313], ["Ge", "1b", "1/3", "2/3", 0.585], ["Ge", "1c", "2/3", "1/3", 0.0785], ["S", "1b", "1/3", "2/3", 0.2126], ["S", "1c", "2/3", "1/3", 0.7066], ["S", "3d", 0.0837, 0.2403, 0.4973], ["S", "3d", 0.1075, 0.5853, 0.732], ["S", "3d", 0.2403, 0.1541, 0.9681], ["S", "3d", 0.5207, 0.1079, 0.2267]], "relaxed_in": "r²SCAN", "starting_structure": "a guess, made by putting other elements into another crystal's structure, and relaxing or resizing it with learned potentials", "slab": {"atoms": 115, "thickness_A": 24.5, "surface_cell": {"a": 10.31, "b": 11.9, "gamma": 64.5}}}, "values": {"mean_surface_energy_J_per_m2": null, "ionisation_energy_eV": null, "electron_affinity_eV": null}, "ground_state": {"method": "r²SCAN", "program": "dft", "energy_above_hull_meV_per_atom": 0, "magnetic_order": "ferromagnetic", "kind_of_order_is_decided_in_this_method": false}, "notes_on_the_results": {"notes": ["As cut, the slab has an electric field inside, from a polar cut or from charge that passes between its sides, and it wasn't relaxed. Another termination of this face needn't have one. Such a field tilts a slab's levels, and makes its energy depend on its thickness. So its figures are unreliable, and none is given as a value.", "The remaining notes are on the crystal's structure and ground state.", "The magnetic order is undecided, since the lowest states are too close to rank with confidence.", "A distortion to a lower symmetry strains the crystal by up to 0.5% and shifts atoms by up to 0.04 Å, which is averaged out in the structure that is given.", "Without a U, the gap in r²SCAN of a compound with moments on an open d shell can be several times too narrow."], "on_the_method": {"known_error": "None applies, since it gives no value."}}, "run_times": {"this_property": ["The learned potential PET-OMat, first guess at the structure, which DFT may not use (23 atoms): 8 s on 4 vCPUs (AMD EPYC).", "The learned potential PET-OMat, screening and relaxations of candidate slabs, 5 runs: from 59 s (at most 96 atoms, 1 face) to 5.0 min (at most 96 atoms, 12 faces) on 16 vCPUs, summing to 13 min.", "r²SCAN single point, 25 runs (spin-polarised): from 60 s (46 atoms, 36 k-points) to 41 min (138 atoms, 9 k-points, cell with vacuum) on 16 vCPUs, summing to 3.6 h.", "r²SCAN single point, 7 runs (spin-polarised): from 5.8 min (46 atoms, 240 k-points) to 41 min (138 atoms, 24 k-points, cell with vacuum) on 32 vCPUs (Intel Xeon), summing to 2.8 h.", "r²SCAN relaxation in a fixed cell, 4 runs (spin-polarised, cell with vacuum): from 4.1 min (92 atoms, 6 k-points, 6 steps) to 13 min (92 atoms, 6 k-points, 10 steps) on 16 vCPUs, summing to 33 min.", "r²SCAN relaxation in a fixed cell, 2 runs (138 atoms, 6 k-points, spin-polarised, cell with vacuum): 13 min (6 steps) and 16 min (7 steps) on 32 vCPUs (Intel Xeon).", "r²SCAN relaxation in a fixed cell, unfinished (138 atoms, 12 k-points, spin-polarised, cell with vacuum): 11 h on 32 vCPUs (Intel Xeon).", "r²SCAN single point with band energies, 4 runs (spin-polarised): from 9 s (23 atoms, 12 k-points, bands at 1 k-point) to 23 min (138 atoms, 9 k-points, bands at 14 k-points, cell with vacuum) on 16 vCPUs, summing to 35 min.", "HSE06 single point with band energies (23 atoms, 12 k-points, bands at 4 k-points, spin-polarised): 90 s on 16 vCPUs (AMD EPYC).", "HSE06 single point (46 atoms, 6 k-points, spin-polarised, cell with vacuum): 13 min on 16 vCPUs (Intel Xeon).", "HSE06 single point (92 atoms, 4 k-points, spin-polarised, cell with vacuum): 29 min on 32 vCPUs (Intel Xeon).", "Together these used 571 vCPU-hours.", "These runs were for 8 cuts of its faces together."]}}